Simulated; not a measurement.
{"material": "P-4m2 Ga₂AsP(001) [zincblende (100)] on I4/mmm Sr₄As₂O(001)", "family": "junctions of semiconductors and insulators", "design": {"substrate": "Sr4As2O", "film": "Ga2AsP", "fit": 1}, "method": "One abrupt interface between two stoichiometric slabs in vacuum, at 0 K, with the film strained to the substrate. Indices are on the axes of each space group's standard setting. Each crystal was relaxed beforehand in r²SCAN+rVV10 in VASP. The learned potential PET-MAD ranked its faces and endings, and with D3 chose the arrangement, and but for magnetic metals and some other magnets set the film's thinning and inner displacements and each slab's far face, which DFT holds as they are. r²SCAN+rVV10 in our DFT code (PAW, 480 eV, dipole correction) relaxed up to 6 Å on each side of the interface, and the same atoms of each slab alone, for up to three pairs of endings. The values are those of the pair with the highest work of separation less the cost of its two cuts, which is the potential's less what the bare slabs gain in DFT. A further search with PET-MAD and D3 then tried Ga₂AsP(001) with endings that keep alternate atoms of a plane, as on a chessboard. Its best pair of endings was relaxed in the same way, with its next if that was within 0.5 J/m², unless the potential put them over 1.5 J/m² behind the first search's best. They're ranked against single points of the first search's leading pair on that build, whose relaxed bare substrate they use where they share it. In that ranking the cuts' costs are from the bare slabs' DFT energies. Any lead of under 0.4 J/m² then counts as a tie, as does one against a further pair that rests on the cost of a slab whose two faces are unlike. Band edges are those of the unstrained bulk crystals in HSE06, plus any spin–orbit shift, lined up by the atoms' potentials in each slab's middle, and followed to the interface along any field there. The spin–orbit shifts of Sr₄As₂O and Ga₂AsP are from r²SCAN in VASP.", "check_against_measurements": {"summary": "The valence offsets were compared with published measurements on 103 pairs, whatever face was measured, and the conduction offsets on 40, many of them derived from measured gaps. They were 0.91 and 0.93 eV off (root mean square). Half of the valence offsets were within 0.38 eV, but 19 missed by over 1 eV, and the worst by 3.9 eV. Sorted afterwards, those with a face that is said to be made neutral by a partly filled plane, or with a warning of a field, did no better than predicting no change, and those with a gap of over 6 eV were about 1.2 eV off. The work and the dipole are unchecked. About a fifth of the library was added after this comparison: most of its magnets, ordered alloys and semimetals, every crystal of over 24 atoms, and those with Pr, Nd or a noble gas.", "properties": {"valence offset": {"bar": "missed, with a mean error in a change of 0.92 eV, against a bar of 0.35 and 1.76 for predicting no change", "least_change_taken_as_resolved": "0.95 eV"}, "conduction offset": {"bar": "missed, with a mean error in a change of 0.70 eV, against a bar of 0.35 and 1.42 for predicting no change", "least_change_taken_as_resolved": "0.95 eV"}}}, "known_limit": "Our DFT code often warns that a k-mesh, which is shifted off Γ, lacks the crystal's symmetry. For 107 bulk crystals with that warning, the HSE06 gaps were within 0.1 eV of VASP's. Its effect on the slabs is untested.", "warnings": ["Under this face, Ga₂AsP's ordered cell has planes with unlike shares of As and P, where a random alloy's are alike. So its bare levels and the values belong to this ordering and ending, and needn't be the alloy's.", "Ga₂AsP is a small ordered cell, which stands for a crystal whose mixed atoms are usually disordered. Its gap and band edges may differ from a random one's by a few tenths of an eV.", "Nothing tests how far the two crystals would react in time, or whether this interface could be grown. Other faces, endings or oxygen contents can give very different values."], "caution": "Some of these results are doubtful; see the notes after them.", "substrate": {"formula": "Sr4As2O", "space_group": "I4/mmm", "lattice_lengths_A": [4.839, 4.839, 16.302], "face": "(001)", "cells_in_the_ending": 1, "outer_planes_before_relaxing": "Sr, As at 0.6 Å, Sr₂O at 2.8 Å", "on_the_relaxed_bare_face": "each element's outermost atom lies at a depth of 0.0 Å for Sr, 0.5 Å for As and 2.6 Å for O", "hse06_gap_eV": 1.75, "r2scan_rvv10_gap_without_spin_orbit_coupling_eV": 1.52, "spin_orbit_coupling_included": true, "bare_ionisation_energy_eV": 3.72, "bare_electron_affinity_eV": 1.97}, "film": {"formula": "Ga2AsP", "space_group": "P-4m2", "lattice_lengths_A": [3.912, 3.912, 5.561], "face": "(001)", "cells_in_the_ending": 2, "outer_planes_before_relaxing": "Ga, As₂ at 1.4 Å, Ga₂ at 2.9 Å", "on_the_relaxed_bare_face": "each element's outermost atom lies at a depth of 0.0 Å for Ga, 0.2 Å for As and 3.1 Å for P", "note": "The lattice lengths are the unstrained crystal's, and the bare levels the strained film's.", "hse06_gap_eV": 1.76, "r2scan_rvv10_gap_without_spin_orbit_coupling_eV": 1.45, "spin_orbit_coupling_included": true, "bare_ionisation_energy_eV": 4.83, "bare_electron_affinity_eV": 3.07}, "fit": "8 cells of Ga₂AsP(001) on 5 of Sr₄As₂O(001), with [110] along [2-10], in 117.1 Å² and 233 atoms; the film is strained by −2.2% and −2.2% in the plane and +2.1% along its normal", "values": {"valence_offset_eV": 0.21, "conduction_offset_eV": 0.22, "work_of_separation_J_per_m2": null, "shortest_distance_across_A": 2.45, "interface_dipole_eV": null, "alignment": "staggered (type II), with the lower conduction edge in Sr₄As₂O and the higher valence edge in Ga₂AsP"}, "standard_errors": {"work_of_separation_J_per_m2": null, "valence_offset_eV": 0.23, "conduction_offset_eV": 0.23, "interface_dipole_eV": null, "shortest_distance_across_A": 0.03}, "definitions": {"valence_offset_eV": "The film's valence edge less the substrate's.", "conduction_offset_eV": "The film's conduction edge less the substrate's.", "work_of_separation_J_per_m2": "The energy to part the interface into two relaxed slabs, with the film still strained.", "shortest_distance_across_A": "The shortest distance between an atom of the substrate and one of the film.", "interface_dipole_eV": "How far joining raises the film's levels against the substrate's, from where a common vacuum level puts them.", "standard_errors": "Rough allowances for tied endings, a field in a slab, charge in r²SCAN's bands or a semimetal's gap on the k-mesh. They aren't statistical, and leave out the method's own error."}, "search": ["Sr₄As₂O ends, before relaxing and in one cell of its face, in Sr, As at 0.6 Å, Sr₂O at 2.8 Å", "Ga₂AsP(001) is made neutral by a partly filled outer plane, and ends, before relaxing and in 2 cells of its face, in Ga, As₂ at 1.4 Å, Ga₂ at 2.9 Å", "Ga₂AsP's indices are on its ordered cell's axes, and its (001) is the (100) face of its parent zincblende"], "other_endings": null, "bonding": "shortest distance across 2.45 Å (Ga–As, the film's atom first); contacts within 1.17 times their covalent radii and 0.7 Å of both atoms' shortest: Ga–As 3.4 per nm² at 2.45–2.49 Å, As–Sr 8.5 per nm² at 3.09–3.18 Å", "structure": {"cell_A": [[4.839, 9.678, 0.0], [-9.678, 4.839, 0.0], [0.0, 0.0, 60.48]], "symbols": "Sr As Sr Sr O As Sr Sr As Sr Sr O As Sr Sr As Sr Sr O As Sr Sr As Sr Sr O As Sr Sr As Sr Sr O As Sr Sr As Sr Sr O As Sr Sr As Sr Sr O As Sr Sr As Sr Sr O As Sr Sr As Sr Sr O As Sr Sr As Sr Sr O As Sr Sr As Sr Sr O As Sr Sr As Sr Sr O As Sr Sr As Sr Sr O As Sr Sr As Sr Sr O As Sr Sr As Sr Sr O As Sr Ga P P Ga Ga As As Ga Ga P P Ga Ga As As Ga Ga P P Ga Ga As As Ga Ga P P Ga Ga As As Ga Ga P P Ga Ga As As Ga Ga P P Ga Ga As As Ga Ga P P Ga Ga As As Ga Ga P P Ga Ga As As Ga Ga P P Ga Ga As As Ga Ga P P Ga Ga As As Ga Ga P P Ga Ga As As Ga Ga P P Ga Ga As As Ga Ga P P Ga Ga As As Ga Ga P P Ga Ga As As Ga Ga P P Ga Ga As As Ga Ga P P Ga Ga As As Ga", "substrate_atoms": 105, "positions_from_the_learned_potential_A": [[-4.84, 4.85, 7.86], [-2.42, 7.25, 8.39], [-2.42, 4.84, 10.59], [-4.84, 7.26, 10.59], [-4.84, 4.84, 10.46], [-2.42, 7.26, 12.85], [-0.0, 9.68, 13.46], [-2.42, 7.26, 15.96], [-4.84, 4.84, 16.57], [-4.84, 7.26, 18.78], [-2.42, 4.84, 18.78], [-2.42, 7.26, 18.78], [-4.84, 4.84, 21.0], [-2.42, 7.26, 21.61], [-4.84, 4.84, 24.11], [-2.42, 7.26, 24.72], [-2.46, 4.82, 26.87], [-4.92, 7.23, 26.93], [-4.88, 4.8, 26.69], [-2.73, 7.12, 29.17], [0.45, 9.53, 30.23], [-4.84, 9.68, 7.86], [-2.42, 12.09, 8.39], [-2.42, 9.68, 10.59], [-4.84, 12.1, 10.59], [-4.84, 9.68, 10.46], [-2.42, 12.1, 12.85], [-4.84, 4.84, 13.46], [-2.42, 12.1, 15.96], [-4.84, 9.68, 16.57], [-4.84, 12.1, 18.78], [-2.42, 9.68, 18.78], [-2.42, 12.1, 18.78], [-4.84, 9.68, 21.0], [-2.42, 12.1, 21.61], [-4.84, 9.68, 24.11], [-2.42, 12.1, 24.72], [-2.4, 9.61, 26.97], [-4.75, 12.13, 26.93], [-4.84, 9.68, 26.98], [-2.22, 11.93, 29.14], [-4.7, 4.13, 29.97], [0.0, 0.01, 7.86], [-7.26, 7.25, 8.39], [-7.26, 4.84, 10.59], [-0.0, 2.42, 10.59], [-4.84, 14.52, 10.46], [-7.26, 7.26, 12.85], [-4.84, 9.68, 13.46], [-7.26, 7.26, 15.96], [0.0, 0.0, 16.57], [0.0, 2.42, 18.78], [-7.26, 4.84, 18.78], [-7.26, 7.26, 18.78], [0.0, 0.0, 21.0], [-7.26, 7.26, 21.61], [-9.68, 4.84, 24.11], [-7.26, 7.26, 24.72], [-7.26, 4.84, 26.99], [-0.02, 2.48, 26.81], [-9.63, 4.87, 26.69], [-7.46, 7.42, 29.13], [-4.84, 9.68, 29.85], [0.0, 4.85, 7.86], [2.42, 7.25, 8.39], [2.42, 4.84, 10.59], [-0.0, 7.26, 10.59], [-0.0, 4.84, 10.46], [2.42, 7.26, 12.85], [4.84, 9.68, 13.46], [2.42, 7.26, 15.96], [0.0, 4.84, 16.57], [0.0, 7.26, 18.78], [2.42, 4.84, 18.78], [2.42, 7.26, 18.78], [0.0, 4.84, 21.0], [2.42, 7.26, 21.61], [0.0, 4.84, 24.11], [2.42, 7.26, 24.72], [2.4, 4.91, 26.97], [-0.0, 7.26, 26.9], [-0.01, 4.9, 26.65], [2.73, 7.4, 29.17], [-0.14, 0.69, 29.97], [0.0, 9.68, 7.86], [-2.42, 2.41, 8.39], [2.42, 9.68, 10.59], [-0.0, 12.1, 10.59], [-0.0, 9.68, 10.46], [-2.42, 2.42, 12.85], [-0.0, 4.84, 13.46], [-2.42, 2.42, 15.96], [0.0, 9.68, 16.57], [0.0, 12.1, 18.78], [2.42, 9.68, 18.78], [-2.42, 2.42, 18.78], [0.0, 9.68, 21.0], [-2.42, 2.42, 21.61], [0.0, 9.68, 24.11], [-2.42, 2.42, 24.72], [2.46, 9.7, 26.87], [0.02, 12.04, 26.81], [0.01, 9.61, 26.65], [-2.42, 2.42, 28.88], [-0.47, 4.96, 30.22], [-2.43, 2.41, 52.62], [-0.69, 9.32, 52.5], [3.1, 10.03, 52.5], [1.21, 9.67, 51.05], [-4.84, 3.62, 51.05], [-3.03, 10.27, 49.55], [0.6, 11.49, 49.55], [-2.42, 2.41, 48.1], [-1.21, 10.88, 48.1], [-0.61, 9.07, 46.73], [3.02, 10.28, 46.73], [1.21, 9.67, 45.36], [-4.84, 3.62, 45.36], [-3.03, 10.28, 43.89], [0.6, 11.49, 43.89], [-2.42, 2.41, 42.42], [-1.21, 10.88, 42.42], [-0.61, 9.07, 41.05], [3.02, 10.28, 41.05], [1.21, 9.67, 39.68], [-4.84, 3.62, 39.68], [-3.03, 10.28, 38.21], [0.6, 11.49, 38.21], [-2.42, 2.41, 36.72], [-1.22, 10.94, 36.76], [-0.54, 9.15, 35.45], [3.06, 10.3, 35.33], [1.17, 9.87, 33.98], [-4.94, 3.82, 33.92], [-3.3, 9.97, 32.54], [0.56, 11.76, 32.36], [-1.82, 11.55, 31.54], [-0.01, 7.25, 52.62], [-3.11, 4.48, 52.5], [0.68, 5.19, 52.5], [-1.21, 4.83, 51.05], [-2.42, 8.46, 51.05], [-5.45, 5.44, 49.55], [-1.81, 6.65, 49.55], [-0.0, 7.25, 48.1], [-3.63, 6.04, 48.1], [-3.03, 4.23, 46.73], [0.6, 5.44, 46.73], [-1.21, 4.83, 45.36], [-2.42, 8.46, 45.36], [-5.45, 5.44, 43.89], [-1.82, 6.65, 43.89], [-0.0, 7.25, 42.42], [-3.63, 6.04, 42.42], [-3.03, 4.23, 41.05], [0.6, 5.44, 41.05], [-1.21, 4.83, 39.68], [-2.42, 8.46, 39.68], [-5.45, 5.44, 38.21], [-1.82, 6.65, 38.21], [-0.0, 7.25, 36.75], [-3.61, 6.01, 36.75], [-3.07, 4.2, 35.33], [0.54, 5.35, 35.44], [-1.18, 4.64, 33.98], [-2.28, 8.42, 34.09], [-5.64, 5.75, 32.35], [-1.4, 6.64, 32.64], [-3.46, 6.7, 31.52], [-7.27, 4.83, 52.62], [-5.53, 11.74, 52.5], [-1.74, 12.45, 52.5], [-3.63, 12.09, 51.05], [-0.0, 1.2, 51.05], [1.81, 7.86, 49.55], [-4.23, 13.91, 49.55], [-7.26, 4.83, 48.1], [3.63, 8.46, 48.1], [-5.45, 11.49, 46.73], [-1.82, 12.7, 46.73], [-3.63, 12.09, 45.36], [-0.0, 1.2, 45.36], [1.81, 7.86, 43.89], [-4.24, 13.91, 43.89], [-7.26, 4.83, 42.42], [3.63, 8.46, 42.42], [-5.45, 11.49, 41.05], [-1.82, 12.7, 41.05], [-3.63, 12.09, 39.68], [-0.0, 1.2, 39.68], [1.81, 7.86, 38.21], [-4.24, 13.91, 38.21], [-7.26, 4.83, 36.73], [3.61, 8.49, 36.75], [-5.54, 11.48, 35.43], [-1.87, 12.71, 35.33], [-3.71, 11.89, 34.06], [0.1, 1.01, 33.92], [1.39, 7.87, 32.65], [-4.04, 13.59, 32.35], [3.45, 7.81, 31.52], [-4.85, 9.67, 52.62], [-7.95, 6.9, 52.5], [-4.16, 7.61, 52.5], [-6.05, 7.25, 51.05], [2.42, 6.04, 51.05], [-0.61, 3.02, 49.55], [-6.65, 9.07, 49.55], [-4.84, 9.67, 48.1], [1.21, 3.62, 48.1], [-7.86, 6.65, 46.73], [-4.24, 7.86, 46.73], [-6.05, 7.25, 45.36], [2.42, 6.04, 45.36], [-0.61, 3.02, 43.89], [-6.66, 9.07, 43.89], [-4.84, 9.67, 42.42], [1.21, 3.62, 42.42], [-7.86, 6.65, 41.05], [-4.24, 7.86, 41.05], [-6.05, 7.25, 39.68], [2.42, 6.04, 39.68], [-0.61, 3.02, 38.21], [-6.66, 9.07, 38.21], [-4.84, 9.67, 36.76], [1.22, 3.56, 36.76], [-7.82, 6.63, 35.33], [-4.15, 7.87, 35.43], [-5.98, 7.45, 34.05], [2.27, 6.09, 34.09], [-0.57, 2.75, 32.36], [-6.39, 9.37, 32.53], [-7.87, 7.8, 31.54]], "relaxed_positions_A": [[-4.84, 4.85, 7.86], [-2.42, 7.25, 8.39], [-2.42, 4.84, 10.59], [-4.84, 7.26, 10.59], [-4.84, 4.84, 10.46], [-2.42, 7.26, 12.85], [0.0, 9.68, 13.46], [-2.42, 7.26, 15.96], [-4.84, 4.84, 16.57], [-4.84, 7.26, 18.78], [-2.42, 4.84, 18.78], [-2.42, 7.26, 18.78], [-4.84, 4.84, 21.0], [-2.42, 7.26, 21.61], [-4.84, 4.84, 24.11], [-2.42, 7.26, 24.72], [-2.44, 4.82, 26.88], [-4.89, 7.23, 26.91], [-4.87, 4.81, 26.71], [-2.64, 7.19, 29.16], [0.29, 9.55, 30.23], [-4.84, 9.68, 7.86], [-2.42, 12.09, 8.39], [-2.42, 9.68, 10.59], [-4.84, 12.1, 10.59], [-4.84, 9.68, 10.46], [-2.42, 12.1, 12.85], [-4.84, 4.84, 13.46], [-2.42, 12.1, 15.96], [-4.84, 9.68, 16.57], [-4.84, 12.1, 18.78], [-2.42, 9.68, 18.78], [-2.42, 12.1, 18.78], [-4.84, 9.68, 21.0], [-2.42, 12.1, 21.61], [-4.84, 9.68, 24.11], [-2.42, 12.1, 24.72], [-2.4, 9.63, 26.93], [-4.79, 12.13, 26.91], [-4.84, 9.68, 26.95], [-2.26, 11.97, 29.1], [-4.68, 4.19, 29.97], [0.0, 0.01, 7.86], [-7.26, 7.25, 8.39], [-7.26, 4.84, 10.59], [-0.0, 2.42, 10.59], [-4.84, 14.52, 10.46], [-7.26, 7.26, 12.85], [-4.84, 9.68, 13.46], [-7.26, 7.26, 15.96], [0.0, 0.0, 16.57], [0.0, 2.42, 18.78], [-7.26, 4.84, 18.78], [-7.26, 7.26, 18.78], [0.0, 0.0, 21.0], [-7.26, 7.26, 21.61], [-9.68, 4.84, 24.11], [-7.26, 7.26, 24.72], [-7.26, 4.84, 26.97], [-0.03, 2.47, 26.81], [-9.65, 4.87, 26.72], [-7.42, 7.38, 29.1], [-4.84, 9.68, 29.82], [0.0, 4.85, 7.86], [2.42, 7.25, 8.39], [2.42, 4.84, 10.59], [-0.0, 7.26, 10.59], [-0.0, 4.84, 10.46], [2.42, 7.26, 12.85], [4.84, 9.68, 13.46], [2.42, 7.26, 15.96], [0.0, 4.84, 16.57], [0.0, 7.26, 18.78], [2.42, 4.84, 18.78], [2.42, 7.26, 18.78], [0.0, 4.84, 21.0], [2.42, 7.26, 21.61], [0.0, 4.84, 24.11], [2.42, 7.26, 24.72], [2.4, 4.88, 26.93], [-0.0, 7.26, 26.9], [-0.01, 4.89, 26.66], [2.65, 7.33, 29.16], [-0.16, 0.64, 29.96], [0.0, 9.68, 7.86], [-2.42, 2.41, 8.39], [2.42, 9.68, 10.59], [-0.0, 12.1, 10.59], [-0.0, 9.68, 10.46], [-2.42, 2.42, 12.85], [0.0, 4.84, 13.46], [-2.42, 2.42, 15.96], [0.0, 9.68, 16.57], [0.0, 12.1, 18.78], [2.42, 9.68, 18.78], [-2.42, 2.42, 18.78], [0.0, 9.68, 21.0], [-2.42, 2.42, 21.61], [0.0, 9.68, 24.11], [-2.42, 2.42, 24.72], [2.44, 9.7, 26.88], [0.03, 12.05, 26.81], [0.01, 9.62, 26.66], [-2.42, 2.42, 28.92], [-0.31, 4.95, 30.22], [-2.43, 2.41, 52.64], [-0.69, 9.32, 52.52], [3.1, 10.03, 52.52], [1.2, 9.67, 51.06], [-4.84, 3.62, 51.07], [-3.03, 10.27, 49.57], [0.6, 11.49, 49.57], [-2.42, 2.41, 48.12], [-1.21, 10.88, 48.12], [-0.61, 9.07, 46.75], [3.02, 10.28, 46.75], [1.21, 9.67, 45.38], [-4.84, 3.62, 45.38], [-3.03, 10.28, 43.91], [0.6, 11.49, 43.91], [-2.42, 2.41, 42.44], [-1.21, 10.88, 42.44], [-0.61, 9.07, 41.07], [3.02, 10.28, 41.07], [1.21, 9.67, 39.7], [-4.84, 3.62, 39.7], [-3.03, 10.28, 38.23], [0.6, 11.49, 38.23], [-2.42, 2.41, 36.74], [-1.23, 10.94, 36.77], [-0.49, 9.16, 35.47], [3.09, 10.32, 35.33], [1.18, 9.94, 33.99], [-5.0, 3.86, 33.95], [-3.17, 9.85, 32.52], [0.44, 11.81, 32.37], [-1.97, 11.72, 31.52], [-0.01, 7.25, 52.64], [-3.11, 4.48, 52.52], [0.68, 5.19, 52.52], [-1.21, 4.83, 51.06], [-2.43, 8.46, 51.07], [-5.45, 5.44, 49.57], [-1.82, 6.65, 49.57], [-0.0, 7.25, 48.12], [-3.63, 6.04, 48.12], [-3.03, 4.23, 46.75], [0.6, 5.44, 46.75], [-1.21, 4.83, 45.38], [-2.42, 8.46, 45.38], [-5.45, 5.44, 43.91], [-1.82, 6.65, 43.91], [-0.0, 7.25, 42.44], [-3.63, 6.04, 42.44], [-3.03, 4.23, 41.07], [0.6, 5.44, 41.07], [-1.21, 4.83, 39.7], [-2.42, 8.46, 39.7], [-5.45, 5.44, 38.23], [-1.82, 6.65, 38.23], [-0.0, 7.25, 36.78], [-3.61, 6.01, 36.76], [-3.09, 4.19, 35.33], [0.48, 5.35, 35.47], [-1.18, 4.57, 33.99], [-2.17, 8.35, 34.12], [-5.65, 5.87, 32.37], [-1.43, 6.55, 32.64], [-3.48, 6.91, 31.49], [-7.27, 4.83, 52.64], [-5.53, 11.74, 52.52], [-1.74, 12.45, 52.52], [-3.63, 12.09, 51.06], [-0.01, 1.2, 51.07], [1.81, 7.85, 49.57], [-4.24, 13.9, 49.57], [-7.26, 4.83, 48.12], [3.63, 8.46, 48.12], [-5.45, 11.49, 46.75], [-1.82, 12.7, 46.75], [-3.63, 12.09, 45.38], [-0.0, 1.2, 45.38], [1.81, 7.86, 43.91], [-4.24, 13.9, 43.91], [-7.26, 4.83, 42.44], [3.63, 8.46, 42.44], [-5.45, 11.49, 41.07], [-1.82, 12.7, 41.07], [-3.63, 12.09, 39.7], [-0.0, 1.2, 39.7], [1.81, 7.86, 38.23], [-4.24, 13.9, 38.23], [-7.26, 4.83, 36.75], [3.61, 8.49, 36.76], [-5.59, 11.45, 35.44], [-1.91, 12.69, 35.33], [-3.74, 11.76, 34.07], [0.16, 0.97, 33.95], [1.43, 7.96, 32.64], [-4.04, 13.48, 32.37], [3.47, 7.61, 31.49], [-4.85, 9.67, 52.64], [-7.95, 6.9, 52.52], [-4.16, 7.61, 52.52], [-6.05, 7.25, 51.06], [2.41, 6.04, 51.07], [-0.61, 3.02, 49.57], [-6.65, 9.07, 49.57], [-4.84, 9.67, 48.12], [1.21, 3.62, 48.12], [-7.87, 6.65, 46.75], [-4.24, 7.86, 46.75], [-6.05, 7.25, 45.38], [2.42, 6.04, 45.38], [-0.61, 3.02, 43.91], [-6.66, 9.07, 43.91], [-4.84, 9.67, 42.44], [1.21, 3.62, 42.44], [-7.87, 6.65, 41.07], [-4.24, 7.86, 41.07], [-6.05, 7.25, 39.7], [2.42, 6.04, 39.7], [-0.61, 3.02, 38.23], [-6.66, 9.07, 38.23], [-4.84, 9.67, 36.78], [1.22, 3.56, 36.77], [-7.77, 6.65, 35.34], [-4.1, 7.89, 35.44], [-5.94, 7.59, 34.07], [2.17, 6.15, 34.12], [-0.45, 2.69, 32.37], [-6.51, 9.49, 32.53], [-7.71, 7.63, 31.52]], "largest_force_eV_per_A": 0.021}, "notes_on_the_results": {"warnings": ["Ga₂AsP's bare levels, and so the dipole, are those of its partly filled plane, and may be far from a real surface's. So may the line-up, where the crystals hardly bond.", "The joined cell has rearranged, moving an atom of Ga in Ga₂AsP by 1.2 Å, and another search could end elsewhere.", "Alone, the slab of Ga₂AsP has rearranged, moving an atom of Ga by 1.2 Å. Its bare levels are that slab's, and the work is measured against it.", "Another arrangement ties with the reported one, so its values could have come first."], "why_null": "Values of other_endings, work_of_separation_J_per_m2 and interface_dipole_eV that aren't known to be sound are left out."}, "run_times": ["structure search with the learned potential PET-MAD and D3 (233 atoms): 594 s on 16 vCPUs (AMD EPYC).", "r²SCAN+rVV10 potentials and edges of a bulk crystal in our DFT code, 2 runs (4 to 7 atoms): 7 to 9 s each on 16 vCPUs (Intel Xeon).", "HSE06 band edges of a bulk crystal in our DFT code, 2 runs (4 to 7 atoms): 6 to 8 s each on 16 vCPUs (AMD EPYC).", "r²SCAN+rVV10 relaxation of a slab in our DFT code, 5 runs (105 to 233 atoms): 178 to 1,761 s each on 16 vCPUs (AMD EPYC).", "r²SCAN+rVV10 single point of a slab in our DFT code, 5 runs (105 to 233 atoms): 77 to 541 s each on 16 vCPUs (AMD EPYC, Intel Xeon).", "structure search with the learned potential PET-MAD and D3 (233 atoms): 715 s on 16 vCPUs (AMD EPYC).", "r²SCAN+rVV10 single point of a slab in our DFT code, 5 runs (128 to 233 atoms): 56 to 588 s each on 16 vCPUs (AMD EPYC, Intel Xeon).", "r²SCAN+rVV10 single point of a slab in our DFT code, 2 runs (105 to 128 atoms): 121 to 146 s each on 8 vCPUs (AMD EPYC).", "potentials and band edges of a bulk crystal in our DFT code, in r²SCAN+rVV10, 2 runs (4 to 7 atoms): 4 to 9 s each on 16 vCPUs (AMD EPYC, Intel Xeon).", "r²SCAN+rVV10 relaxation of a slab in our DFT code, 3 runs (233 atoms): 542 to 2,937 s each on 32 vCPUs (AMD EPYC).", "r²SCAN+rVV10 relaxation of a slab in our DFT code, 2 runs (128 atoms): 130 to 153 s each on 16 vCPUs (AMD EPYC).", "energies of bare slabs, with their faces cut and relaxed, in the learned potential PET-MAD with D3, 2 runs (128 atoms): 27 to 30 s each on 4 vCPUs (Intel Xeon).", "HSE06 band edges of Sr₄As₂O, at listed points and over the zone, in our DFT code (7 atoms): 14 s on 16 vCPUs (AMD EPYC).", "HSE06 band edges of Ga₂AsP, at listed points and over the zone, in our DFT code (4 atoms): 11 s on 16 vCPUs (Intel Xeon)."]}